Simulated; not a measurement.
{"material": "I4₁/amd TiO₂(101) on P-6c2 BaTiSi₃O₉(11-20)", "family": "junctions of semiconductors and insulators", "design": {"substrate": "BaTiSi3O9", "film": "TiO2 I4_1/amd", "fit": 1}, "method": "One abrupt interface between two stoichiometric slabs in vacuum, at 0 K, with the film strained to the substrate. Indices are on the axes of each space group's standard setting. Each crystal was relaxed beforehand in r²SCAN+rVV10 in VASP. The learned potential PET-MAD ranked its faces and endings, and with D3 chose the arrangement, and but for magnetic metals and some other magnets set the film's thinning and inner displacements and each slab's far face, which DFT holds as they are. r²SCAN+rVV10 in our DFT code (PAW, 480 eV, dipole correction) relaxed up to 6 Å on each side of the interface, and the same atoms of each slab alone, for up to three pairs of endings. The values are those of the pair with the highest work of separation less the cost of its two cuts, which is the potential's less what the bare slabs gain in DFT. Band edges are those of the unstrained bulk crystals in HSE06, plus any spin–orbit shift from r²SCAN in VASP, lined up by the atoms' potentials in each slab's middle, and followed to the interface along any field there.", "check_against_measurements": {"summary": "The valence offsets were compared with published measurements on 103 pairs, whatever face was measured, and the conduction offsets on 40, many of them derived from measured gaps. They were 0.91 and 0.93 eV off (root mean square). Half of the valence offsets were within 0.38 eV, but 19 missed by over 1 eV, and the worst by 3.9 eV. Sorted afterwards, those with a face that is said to be made neutral by a partly filled plane, or with a warning of a field, did no better than predicting no change, and those with a gap of over 6 eV were about 1.2 eV off. The work and the dipole are unchecked. About a fifth of the library was added after this comparison: most of its magnets, ordered alloys and semimetals, every crystal of over 24 atoms, and those with Pr, Nd or a noble gas.", "properties": {"valence offset": {"bar": "missed, with a mean error in a change of 0.92 eV, against a bar of 0.35 and 1.76 for predicting no change", "least_change_taken_as_resolved": "0.95 eV"}, "conduction offset": {"bar": "missed, with a mean error in a change of 0.70 eV, against a bar of 0.35 and 1.42 for predicting no change", "least_change_taken_as_resolved": "0.95 eV"}}}, "known_limit": "Our DFT code often warns that a k-mesh, which is shifted off Γ, lacks the crystal's symmetry. For 107 bulk crystals with that warning, the HSE06 gaps were within 0.1 eV of VASP's. Its effect on the slabs is untested.", "warnings": ["Only those faces of BaTiSi₃O₉ that have small cells were tried, so it may have one of lower energy.", "Nothing tests how far the two crystals would react in time, or whether this interface could be grown. Other faces, endings or oxygen contents can give very different values."], "caution": "Some of these results are doubtful; see the notes after them.", "substrate": {"formula": "BaTiSi3O9", "space_group": "P-6c2", "lattice_lengths_A": [6.63, 6.63, 9.784], "face": "(11-20)", "cells_in_the_ending": 1, "outer_planes_before_relaxing": "O, SiO₃ at 0.6 Å, Si at 1.1 Å, O₄ at 1.5 Å (the cut goes through a plane of SiO₅, and leaves it partly filled, with O)", "on_the_relaxed_bare_face": "each element's outermost atom lies at a depth of 0.0 Å for O, 0.6 Å for Si, 1.6 Å for Ba and 2.1 Å for Ti", "hse06_gap_eV": 5.07, "r2scan_rvv10_gap_without_spin_orbit_coupling_eV": 3.72, "spin_orbit_coupling_included": true, "bare_ionisation_energy_eV": 9.21, "bare_electron_affinity_eV": 4.15}, "film": {"formula": "TiO2", "space_group": "I4_1/amd", "lattice_lengths_A": [3.785, 3.785, 9.516], "face": "(101)", "cells_in_the_ending": 1, "outer_planes_before_relaxing": "O, TiO at 0.8 Å, TiO at 1.5 Å, O at 2.3 Å", "on_the_relaxed_bare_face": "each element's outermost atom lies at a depth of 0.0 Å for O and 0.8 Å for Ti", "note": "The lattice lengths are the unstrained crystal's, and the bare levels the strained film's.", "hse06_gap_eV": 3.59, "r2scan_rvv10_gap_without_spin_orbit_coupling_eV": 2.48, "spin_orbit_coupling_included": false, "bare_ionisation_energy_eV": 8.51, "bare_electron_affinity_eV": 4.92}, "fit": "6 cells of TiO₂(101) on 1 of BaTiSi₃O₉(11-20), with [10-1] along [0001], in 112.4 Å² and 384 atoms; the film is strained by +1.1% and −4.5% in the plane and +1.9% along its normal", "values": {"valence_offset_eV": 0.7, "conduction_offset_eV": -0.78, "work_of_separation_J_per_m2": 0.73, "shortest_distance_across_A": 1.67, "interface_dipole_eV": -0.0, "alignment": "straddling (type I), with the lower conduction edge in TiO₂ and the higher valence edge in TiO₂"}, "standard_errors": {}, "definitions": {"valence_offset_eV": "The film's valence edge less the substrate's.", "conduction_offset_eV": "The film's conduction edge less the substrate's.", "work_of_separation_J_per_m2": "The energy to part the interface into two relaxed slabs, with the film still strained.", "shortest_distance_across_A": "The shortest distance between an atom of the substrate and one of the film.", "interface_dipole_eV": "How far joining raises the film's levels against the substrate's, from where a common vacuum level puts them."}, "search": ["the learned potential PET-MAD, with D3's dispersion, relaxed 32 placings, and has a work of separation of 0.78 J/m² for this one", "BaTiSi₃O₉ ends, before relaxing and in one cell of its face, in O, SiO₃ at 0.6 Å, Si at 1.1 Å, O₄ at 1.5 Å (the cut goes through a plane of SiO₅, and leaves it partly filled, with O)", "TiO₂ ends, before relaxing and in one cell of its face, in O, TiO at 0.8 Å, TiO at 1.5 Å, O at 2.3 Å"], "other_endings": [], "bonding": "shortest distance across 1.67 Å (O–Si, the film's atom first); contacts within 1.17 times their covalent radii and 0.7 Å of both atoms' shortest: O–Si 0.9 per nm² at 1.67 Å, Ti–O 1.8 per nm² at 1.90–1.99 Å", "structure": {"cell_A": [[9.784, 0.0, 0.0], [0.0, 11.484, 0.0], [0.0, 0.0, 56.0]], "symbols": "O O O Si O Si O O O O Si O Ba Ba Ti Ti O Si O O O O O Si O O O Si Si O O O Si O O O O O Si O Ba Ba Ti Ti O Si O O O O O Si O O O Si Si O O O Si O O O O O Si O Ba Ba Ti Ti O Si O O O O O Si O O O Si Si O O O Si O O O O O Si O Ba Ba Ti Ti O Si O O O O O Si O O O Si Si O O O Si O O O O O Si O Ba Ba Ti Ti O Si O O O O O Si O O O Si Si O O O Si O O O O O Si O Ba Ba Ti Ti O Si O O O O Si O Si O O O O Ti O O Ti O O Ti O O Ti O O Ti O O Ti O O Ti O O Ti O O Ti O O Ti O O Ti O O Ti O O Ti O O Ti O O Ti O O Ti O O Ti O O Ti O O Ti O O Ti O O Ti O O Ti O O Ti O O Ti O O Ti O O Ti O O Ti O O Ti O O Ti O O Ti O O Ti O O Ti O O Ti O O Ti O O Ti O O Ti O O Ti O O Ti O O Ti O O Ti O O Ti O O Ti O O Ti O O Ti O O Ti O O Ti O O Ti O O Ti O O Ti O O Ti O O Ti O O Ti O O Ti O O Ti O O Ti O O Ti O O Ti O O Ti O O Ti O O Ti O O Ti O O Ti O O Ti O O Ti O O Ti O O Ti O O Ti O O Ti O O Ti O O Ti O O Ti O O Ti O", "substrate_atoms": 168, "positions_from_the_learned_potential_A": [[2.42, 4.18, 6.58], [1.1, 7.5, 7.86], [3.82, 7.52, 7.9], [2.44, 3.46, 7.92], [2.45, 9.84, 8.05], [2.45, 8.19, 8.3], [1.12, 0.6, 8.75], [3.76, 0.61, 8.74], [3.79, 3.26, 8.79], [1.11, 3.25, 8.8], [2.45, 11.14, 8.97], [7.34, 6.98, 9.15], [9.76, 5.99, 9.32], [4.93, 5.97, 9.34], [0.19, 1.86, 9.71], [4.69, 1.87, 9.71], [2.43, 8.07, 10.01], [7.32, 11.1, 10.12], [6.05, 3.13, 10.17], [8.64, 3.15, 10.18], [8.68, 0.39, 10.24], [5.97, 0.37, 10.28], [2.45, 10.68, 10.57], [7.34, 7.9, 10.44], [7.34, 9.55, 10.05], [1.11, 1.81, 11.27], [3.77, 1.83, 11.26], [7.34, 3.36, 11.12], [2.44, 9.14, 11.2], [8.7, 7.67, 11.29], [5.99, 7.66, 11.29], [2.43, 4.14, 11.41], [2.44, 2.58, 11.78], [7.33, 4.86, 11.81], [1.1, 6.29, 12.0], [3.8, 6.27, 12.0], [3.77, 9.07, 12.13], [1.12, 9.08, 12.14], [2.45, 5.51, 12.37], [7.34, 2.32, 12.41], [0.09, 11.33, 13.04], [4.79, 11.33, 13.03], [0.01, 7.64, 12.82], [4.89, 7.64, 12.82], [2.45, 2.31, 13.37], [7.34, 5.48, 13.34], [6.0, 9.08, 13.61], [8.68, 9.08, 13.61], [8.68, 6.3, 13.72], [6.0, 6.3, 13.72], [2.45, 4.95, 13.91], [7.34, 2.57, 14.06], [7.34, 4.18, 14.36], [1.1, 7.59, 14.47], [3.79, 7.59, 14.47], [7.34, 9.17, 14.49], [2.45, 3.43, 14.55], [8.68, 1.85, 14.58], [6.0, 1.85, 14.58], [2.45, 9.92, 14.69], [2.45, 8.31, 14.99], [7.34, 10.69, 15.13], [1.1, 0.56, 15.33], [3.79, 0.56, 15.33], [3.79, 3.33, 15.43], [1.1, 3.33, 15.43], [2.45, 11.23, 15.68], [7.34, 8.1, 15.74], [0.0, 5.74, 16.18], [4.89, 5.74, 16.18], [0.0, 1.91, 16.18], [4.89, 1.91, 16.18], [2.45, 8.1, 16.63], [7.34, 11.23, 16.68], [6.0, 3.33, 16.93], [8.68, 3.33, 16.93], [8.68, 0.56, 17.04], [6.0, 0.56, 17.04], [2.45, 10.69, 17.23], [7.34, 8.31, 17.37], [7.34, 9.92, 17.67], [1.1, 1.85, 17.78], [3.79, 1.85, 17.78], [7.34, 3.43, 17.81], [2.45, 9.17, 17.87], [8.68, 7.59, 17.89], [6.0, 7.59, 17.89], [2.45, 4.18, 18.0], [2.45, 2.57, 18.31], [7.34, 4.95, 18.45], [1.1, 6.3, 18.64], [3.79, 6.3, 18.64], [3.79, 9.08, 18.75], [1.1, 9.08, 18.75], [2.45, 5.49, 19.0], [7.34, 2.36, 19.05], [0.0, 0.0, 19.5], [4.89, 0.0, 19.5], [0.0, 7.66, 19.5], [4.89, 7.66, 19.5], [2.45, 2.36, 19.94], [7.34, 5.49, 19.99], [6.0, 9.08, 20.24], [8.68, 9.08, 20.24], [8.68, 6.3, 20.35], [6.0, 6.3, 20.35], [2.45, 4.95, 20.54], [7.34, 2.57, 20.69], [7.34, 4.18, 20.99], [1.1, 7.59, 21.1], [3.79, 7.59, 21.1], [7.34, 9.17, 21.12], [2.45, 3.43, 21.19], [8.68, 1.85, 21.21], [6.0, 1.85, 21.21], [2.45, 9.92, 21.32], [2.45, 8.31, 21.62], [7.34, 10.69, 21.76], [1.1, 0.56, 21.96], [3.79, 0.56, 21.96], [3.79, 3.33, 22.06], [1.1, 3.33, 22.06], [2.44, 11.22, 22.33], [7.43, 8.08, 22.33], [0.09, 5.75, 22.75], [4.88, 5.65, 22.75], [9.78, 1.96, 22.8], [4.88, 1.93, 22.81], [2.34, 8.1, 23.28], [7.35, 11.26, 23.31], [6.04, 3.25, 23.52], [8.69, 3.46, 23.37], [8.67, 0.63, 23.68], [5.96, 0.52, 23.67], [2.38, 10.64, 23.89], [7.34, 8.36, 23.93], [7.46, 9.93, 24.28], [1.08, 2.17, 24.52], [3.68, 2.12, 24.39], [7.41, 3.52, 24.32], [2.2, 9.12, 24.58], [8.54, 7.48, 24.55], [5.84, 7.81, 24.28], [2.42, 4.63, 23.99], [2.41, 3.07, 24.72], [7.2, 5.08, 24.82], [1.23, 6.35, 25.7], [3.87, 6.23, 25.57], [3.49, 8.95, 25.56], [0.84, 9.04, 25.44], [2.5, 5.39, 25.51], [7.72, 2.5, 25.56], [9.54, 0.46, 26.3], [4.55, 0.01, 25.89], [9.51, 7.46, 26.12], [4.98, 7.76, 25.88], [2.49, 3.87, 26.2], [7.18, 5.49, 26.45], [5.87, 9.3, 26.74], [8.36, 8.38, 27.19], [8.7, 5.88, 26.82], [6.17, 6.7, 26.77], [6.98, 2.62, 27.06], [6.57, 4.18, 27.13], [7.09, 9.22, 27.83], [8.3, 2.39, 28.02], [5.77, 1.64, 27.09], [7.95, 10.57, 28.2], [7.29, 6.67, 49.42], [8.91, 6.68, 48.61], [9.35, 4.76, 48.81], [1.0, 6.67, 47.95], [1.3, 4.76, 47.93], [8.04, 6.67, 47.05], [0.91, 4.76, 45.91], [7.55, 6.68, 45.17], [7.88, 4.76, 45.04], [9.35, 6.68, 44.38], [9.65, 4.76, 44.21], [6.59, 6.66, 43.54], [9.32, 4.78, 42.32], [1.36, 4.76, 41.64], [6.56, 4.76, 41.48], [8.01, 6.68, 40.79], [8.31, 4.76, 40.63], [0.36, 4.75, 39.95], [7.98, 4.78, 38.74], [0.02, 4.76, 38.06], [0.33, 6.68, 37.9], [6.68, 6.68, 37.21], [6.98, 4.76, 37.04], [8.81, 4.75, 36.37], [6.64, 4.78, 35.16], [8.47, 4.76, 34.48], [8.78, 6.68, 34.36], [0.44, 4.77, 33.63], [0.79, 6.67, 33.5], [7.43, 4.78, 32.81], [0.36, 6.63, 31.59], [7.1, 4.72, 30.85], [7.42, 6.67, 30.8], [8.8, 4.75, 29.84], [9.26, 6.61, 30.03], [1.1, 6.76, 29.21], [7.29, 2.84, 49.42], [8.91, 2.85, 48.61], [9.35, 0.93, 48.81], [1.0, 2.84, 47.95], [1.3, 0.93, 47.93], [8.04, 2.85, 47.05], [0.91, 0.93, 45.91], [7.55, 2.85, 45.17], [7.88, 0.93, 45.04], [9.35, 2.85, 44.38], [9.65, 0.94, 44.21], [6.59, 2.83, 43.54], [9.32, 0.95, 42.32], [1.36, 0.93, 41.64], [6.56, 0.93, 41.48], [8.01, 2.85, 40.79], [8.31, 0.94, 40.63], [0.36, 0.92, 39.95], [7.98, 0.95, 38.74], [0.02, 0.93, 38.06], [0.33, 2.85, 37.9], [6.68, 2.85, 37.21], [6.98, 0.94, 37.04], [8.81, 0.92, 36.37], [6.64, 0.95, 35.16], [8.47, 0.93, 34.48], [8.78, 2.85, 34.34], [0.43, 0.93, 33.58], [0.77, 2.84, 33.39], [7.42, 0.95, 32.85], [0.34, 2.9, 31.55], [7.14, 0.92, 30.93], [7.39, 2.85, 30.77], [8.87, 0.91, 30.12], [9.11, 2.81, 29.66], [1.07, 2.75, 29.17], [2.4, 4.76, 49.42], [4.02, 4.76, 48.61], [4.45, 2.84, 48.81], [5.89, 4.76, 47.95], [6.2, 2.85, 47.93], [3.15, 4.76, 47.05], [5.8, 2.85, 45.91], [2.65, 4.76, 45.17], [2.99, 2.85, 45.04], [4.46, 4.76, 44.38], [4.76, 2.85, 44.21], [1.7, 4.75, 43.54], [4.42, 2.86, 42.32], [6.25, 2.85, 41.64], [1.66, 2.85, 41.48], [3.12, 4.76, 40.79], [3.42, 2.85, 40.63], [5.25, 2.83, 39.95], [3.09, 2.86, 38.74], [4.92, 2.85, 38.06], [5.22, 4.76, 37.9], [1.78, 4.76, 37.21], [2.08, 2.85, 37.04], [3.92, 2.83, 36.37], [1.75, 2.86, 35.16], [3.58, 2.85, 34.48], [3.87, 4.78, 34.36], [5.35, 2.86, 33.7], [5.66, 4.76, 33.55], [2.56, 2.84, 32.77], [5.18, 4.72, 31.7], [2.06, 2.85, 30.73], [2.45, 4.79, 30.65], [3.95, 2.85, 29.91], [4.37, 4.73, 30.11], [5.99, 4.86, 29.4], [7.29, 10.5, 49.42], [8.91, 10.5, 48.61], [9.35, 8.59, 48.81], [1.0, 10.5, 47.95], [1.3, 8.59, 47.93], [8.04, 10.5, 47.05], [0.91, 8.59, 45.91], [7.55, 10.51, 45.17], [7.88, 8.59, 45.04], [9.35, 10.5, 44.38], [9.65, 8.59, 44.21], [6.59, 10.49, 43.54], [9.32, 8.6, 42.32], [1.36, 8.59, 41.64], [6.56, 8.59, 41.48], [8.01, 10.5, 40.79], [8.31, 8.59, 40.63], [0.36, 8.58, 39.95], [7.98, 8.6, 38.74], [0.02, 8.59, 38.06], [0.33, 10.5, 37.9], [6.68, 10.5, 37.21], [6.98, 8.59, 37.04], [8.81, 8.58, 36.37], [6.64, 8.6, 35.16], [8.47, 8.59, 34.48], [8.77, 10.49, 34.33], [0.43, 8.58, 33.61], [0.79, 10.5, 33.4], [7.44, 8.52, 32.83], [0.38, 10.43, 31.53], [7.23, 8.57, 30.96], [7.45, 10.47, 30.94], [8.84, 8.55, 29.97], [9.09, 10.53, 29.79], [1.02, 10.6, 29.12], [2.4, 0.93, 49.42], [4.02, 0.93, 48.61], [4.45, 10.5, 48.81], [5.89, 0.93, 47.95], [6.2, 10.5, 47.93], [3.15, 0.93, 47.05], [5.8, 10.5, 45.91], [2.65, 0.94, 45.17], [2.99, 10.5, 45.04], [4.46, 0.93, 44.38], [4.76, 10.51, 44.21], [1.7, 0.92, 43.54], [4.42, 10.52, 42.32], [6.25, 10.5, 41.64], [1.66, 10.5, 41.48], [3.12, 0.93, 40.79], [3.42, 10.51, 40.63], [5.25, 10.49, 39.95], [3.09, 10.52, 38.74], [4.92, 10.5, 38.06], [5.22, 0.93, 37.9], [1.78, 0.93, 37.21], [2.08, 10.51, 37.04], [3.92, 10.49, 36.37], [1.75, 10.52, 35.16], [3.58, 10.5, 34.48], [3.88, 0.93, 34.38], [5.35, 10.49, 33.67], [5.64, 0.95, 33.57], [2.57, 10.51, 32.78], [5.18, 0.95, 31.73], [2.06, 10.57, 30.67], [2.47, 0.92, 30.7], [3.94, 10.52, 29.75], [4.4, 0.97, 30.13], [6.05, 0.81, 29.46], [2.4, 8.58, 49.42], [4.02, 8.59, 48.61], [4.45, 6.67, 48.81], [5.89, 8.59, 47.95], [6.2, 6.68, 47.93], [3.15, 8.59, 47.05], [5.8, 6.68, 45.91], [2.65, 8.59, 45.17], [2.99, 6.67, 45.04], [4.46, 8.59, 44.38], [4.76, 6.68, 44.21], [1.7, 8.58, 43.54], [4.42, 6.69, 42.32], [6.25, 6.68, 41.64], [1.66, 6.68, 41.48], [3.12, 8.59, 40.79], [3.42, 6.68, 40.63], [5.25, 6.66, 39.95], [3.09, 6.69, 38.74], [4.92, 6.68, 38.06], [5.22, 8.59, 37.9], [1.78, 8.59, 37.21], [2.08, 6.68, 37.04], [3.92, 6.66, 36.37], [1.75, 6.69, 35.16], [3.58, 6.68, 34.48], [3.88, 8.59, 34.36], [5.34, 6.69, 33.64], [5.64, 8.6, 33.56], [2.56, 6.7, 32.77], [5.27, 8.63, 31.59], [2.2, 6.68, 30.71], [2.57, 8.64, 30.68], [3.97, 6.74, 29.86], [4.36, 8.66, 30.08], [6.23, 8.69, 29.17]], "relaxed_positions_A": [[2.42, 4.18, 6.58], [1.1, 7.5, 7.86], [3.82, 7.52, 7.9], [2.44, 3.46, 7.92], [2.45, 9.84, 8.05], [2.45, 8.19, 8.3], [1.12, 0.6, 8.75], [3.76, 0.61, 8.74], [3.79, 3.26, 8.79], [1.11, 3.25, 8.8], [2.45, 11.14, 8.97], [7.34, 6.98, 9.15], [9.76, 5.99, 9.32], [4.93, 5.97, 9.34], [0.19, 1.86, 9.71], [4.69, 1.87, 9.71], [2.43, 8.07, 10.01], [7.32, 11.1, 10.12], [6.05, 3.13, 10.17], [8.64, 3.15, 10.18], [8.68, 0.39, 10.24], [5.97, 0.37, 10.28], [2.45, 10.68, 10.57], [7.34, 7.9, 10.44], [7.34, 9.55, 10.05], [1.11, 1.81, 11.27], [3.77, 1.83, 11.26], [7.34, 3.36, 11.12], [2.44, 9.14, 11.2], [8.7, 7.67, 11.29], [5.99, 7.66, 11.29], [2.43, 4.14, 11.41], [2.44, 2.58, 11.78], [7.33, 4.86, 11.81], [1.1, 6.29, 12.0], [3.8, 6.27, 12.0], [3.77, 9.07, 12.13], [1.12, 9.08, 12.14], [2.45, 5.51, 12.37], [7.34, 2.32, 12.41], [0.09, 11.33, 13.04], [4.79, 11.33, 13.03], [0.01, 7.64, 12.82], [4.89, 7.64, 12.82], [2.45, 2.31, 13.37], [7.34, 5.48, 13.34], [6.0, 9.08, 13.61], [8.68, 9.08, 13.61], [8.68, 6.3, 13.72], [6.0, 6.3, 13.72], [2.45, 4.95, 13.91], [7.34, 2.57, 14.06], [7.34, 4.18, 14.36], [1.1, 7.59, 14.47], [3.79, 7.59, 14.47], [7.34, 9.17, 14.49], [2.45, 3.43, 14.55], [8.68, 1.85, 14.58], [6.0, 1.85, 14.58], [2.45, 9.92, 14.69], [2.45, 8.31, 14.99], [7.34, 10.69, 15.13], [1.1, 0.56, 15.33], [3.79, 0.56, 15.33], [3.79, 3.33, 15.43], [1.1, 3.33, 15.43], [2.45, 11.23, 15.68], [7.34, 8.1, 15.74], [0.0, 5.74, 16.18], [4.89, 5.74, 16.18], [0.0, 1.91, 16.18], [4.89, 1.91, 16.18], [2.45, 8.1, 16.63], [7.34, 11.23, 16.68], [6.0, 3.33, 16.93], [8.68, 3.33, 16.93], [8.68, 0.56, 17.04], [6.0, 0.56, 17.04], [2.45, 10.69, 17.23], [7.34, 8.31, 17.37], [7.34, 9.92, 17.67], [1.1, 1.85, 17.78], [3.79, 1.85, 17.78], [7.34, 3.43, 17.81], [2.45, 9.17, 17.87], [8.68, 7.59, 17.89], [6.0, 7.59, 17.89], [2.45, 4.18, 18.0], [2.45, 2.57, 18.31], [7.34, 4.95, 18.45], [1.1, 6.3, 18.64], [3.79, 6.3, 18.64], [3.79, 9.08, 18.75], [1.1, 9.08, 18.75], [2.45, 5.49, 19.0], [7.34, 2.36, 19.05], [0.0, 0.0, 19.5], [4.89, 0.0, 19.5], [0.0, 7.66, 19.5], [4.89, 7.66, 19.5], [2.45, 2.36, 19.94], [7.34, 5.49, 19.99], [6.0, 9.08, 20.24], [8.68, 9.08, 20.24], [8.68, 6.3, 20.35], [6.0, 6.3, 20.35], [2.45, 4.95, 20.54], [7.34, 2.57, 20.69], [7.34, 4.18, 20.99], [1.1, 7.59, 21.1], [3.79, 7.59, 21.1], [7.34, 9.17, 21.12], [2.45, 3.43, 21.19], [8.68, 1.85, 21.21], [6.0, 1.85, 21.21], [2.45, 9.92, 21.32], [2.45, 8.31, 21.62], [7.34, 10.69, 21.76], [1.1, 0.56, 21.96], [3.79, 0.56, 21.96], [3.79, 3.33, 22.06], [1.1, 3.33, 22.06], [2.44, 11.22, 22.33], [7.42, 8.08, 22.33], [0.1, 5.76, 22.78], [4.88, 5.66, 22.78], [9.78, 1.96, 22.81], [4.89, 1.93, 22.82], [2.34, 8.1, 23.28], [7.34, 11.26, 23.31], [6.04, 3.25, 23.52], [8.7, 3.46, 23.36], [8.66, 0.64, 23.67], [5.95, 0.5, 23.68], [2.4, 10.64, 23.89], [7.34, 8.35, 23.93], [7.47, 9.93, 24.28], [1.08, 2.16, 24.51], [3.68, 2.12, 24.39], [7.41, 3.53, 24.32], [2.21, 9.12, 24.58], [8.55, 7.48, 24.55], [5.84, 7.82, 24.29], [2.43, 4.62, 23.98], [2.41, 3.06, 24.72], [7.21, 5.09, 24.8], [1.23, 6.34, 25.64], [3.88, 6.23, 25.55], [3.49, 8.95, 25.56], [0.84, 9.04, 25.43], [2.51, 5.38, 25.5], [7.73, 2.52, 25.55], [9.47, 0.43, 26.36], [4.52, 0.02, 25.93], [9.52, 7.47, 26.13], [4.98, 7.78, 25.9], [2.49, 3.87, 26.19], [7.2, 5.5, 26.43], [5.88, 9.32, 26.72], [8.34, 8.39, 27.15], [8.72, 5.88, 26.79], [6.18, 6.71, 26.76], [7.0, 2.64, 27.06], [6.58, 4.19, 27.11], [7.09, 9.23, 27.83], [8.31, 2.39, 28.01], [5.8, 1.64, 27.05], [7.96, 10.57, 28.19], [7.29, 6.66, 49.41], [8.91, 6.67, 48.6], [9.35, 4.75, 48.8], [1.0, 6.66, 47.94], [1.3, 4.75, 47.92], [8.04, 6.66, 47.04], [0.91, 4.75, 45.9], [7.55, 6.67, 45.16], [7.89, 4.75, 45.02], [9.35, 6.67, 44.37], [9.65, 4.76, 44.2], [6.59, 6.65, 43.52], [9.32, 4.77, 42.31], [1.36, 4.75, 41.63], [6.56, 4.75, 41.47], [8.01, 6.67, 40.78], [8.31, 4.76, 40.61], [0.36, 4.74, 39.94], [7.98, 4.77, 38.73], [0.02, 4.75, 38.05], [0.33, 6.67, 37.89], [6.68, 6.67, 37.2], [6.98, 4.76, 37.03], [8.81, 4.74, 36.36], [6.64, 4.77, 35.15], [8.47, 4.75, 34.47], [8.78, 6.66, 34.33], [0.45, 4.76, 33.62], [0.8, 6.66, 33.49], [7.43, 4.77, 32.79], [0.35, 6.62, 31.57], [7.1, 4.72, 30.83], [7.41, 6.66, 30.77], [8.79, 4.75, 29.83], [9.26, 6.61, 30.01], [1.1, 6.76, 29.19], [7.29, 2.83, 49.41], [8.91, 2.84, 48.6], [9.35, 0.92, 48.8], [1.0, 2.83, 47.94], [1.3, 0.92, 47.92], [8.04, 2.84, 47.04], [0.91, 0.92, 45.9], [7.55, 2.84, 45.16], [7.89, 0.92, 45.02], [9.35, 2.84, 44.37], [9.65, 0.93, 44.2], [6.59, 2.82, 43.52], [9.32, 0.94, 42.31], [1.36, 0.92, 41.63], [6.56, 0.92, 41.47], [8.01, 2.84, 40.78], [8.31, 0.93, 40.61], [0.36, 0.91, 39.94], [7.98, 0.94, 38.73], [0.02, 0.92, 38.05], [0.33, 2.84, 37.89], [6.68, 2.84, 37.2], [6.98, 0.93, 37.03], [8.81, 0.91, 36.36], [6.64, 0.94, 35.15], [8.47, 0.92, 34.47], [8.78, 2.84, 34.32], [0.43, 0.92, 33.57], [0.77, 2.84, 33.39], [7.42, 0.94, 32.83], [0.34, 2.9, 31.53], [7.14, 0.92, 30.91], [7.39, 2.84, 30.76], [8.88, 0.9, 30.1], [9.13, 2.81, 29.67], [1.08, 2.75, 29.16], [2.4, 4.75, 49.41], [4.02, 4.75, 48.6], [4.45, 2.84, 48.8], [5.9, 4.75, 47.94], [6.2, 2.84, 47.92], [3.15, 4.75, 47.04], [5.8, 2.84, 45.9], [2.66, 4.75, 45.16], [2.99, 2.84, 45.02], [4.46, 4.75, 44.37], [4.76, 2.84, 44.2], [1.7, 4.74, 43.52], [4.42, 2.85, 42.31], [6.25, 2.84, 41.63], [1.66, 2.84, 41.47], [3.12, 4.75, 40.78], [3.42, 2.84, 40.61], [5.25, 2.82, 39.94], [3.09, 2.85, 38.73], [4.92, 2.84, 38.05], [5.22, 4.75, 37.89], [1.78, 4.75, 37.2], [2.08, 2.84, 37.03], [3.92, 2.82, 36.36], [1.75, 2.85, 35.15], [3.58, 2.84, 34.47], [3.87, 4.77, 34.34], [5.35, 2.85, 33.68], [5.66, 4.75, 33.54], [2.56, 2.83, 32.75], [5.18, 4.71, 31.68], [2.07, 2.84, 30.73], [2.45, 4.78, 30.63], [3.94, 2.84, 29.89], [4.37, 4.72, 30.09], [5.98, 4.85, 29.37], [7.29, 10.49, 49.41], [8.91, 10.49, 48.6], [9.35, 8.58, 48.8], [1.0, 10.49, 47.94], [1.3, 8.58, 47.92], [8.04, 10.49, 47.04], [0.91, 8.58, 45.9], [7.55, 10.5, 45.16], [7.89, 8.58, 45.02], [9.35, 10.49, 44.37], [9.65, 8.58, 44.2], [6.59, 10.48, 43.52], [9.32, 8.6, 42.31], [1.36, 8.58, 41.63], [6.56, 8.58, 41.47], [8.01, 10.49, 40.78], [8.31, 8.58, 40.61], [0.36, 8.57, 39.94], [7.98, 8.6, 38.73], [0.02, 8.58, 38.05], [0.33, 10.49, 37.89], [6.68, 10.49, 37.2], [6.98, 8.58, 37.03], [8.81, 8.57, 36.36], [6.64, 8.6, 35.15], [8.47, 8.58, 34.47], [8.76, 10.48, 34.3], [0.44, 8.57, 33.6], [0.8, 10.49, 33.41], [7.44, 8.51, 32.81], [0.38, 10.41, 31.51], [7.23, 8.57, 30.95], [7.45, 10.46, 30.92], [8.83, 8.55, 29.93], [9.12, 10.52, 29.81], [1.03, 10.6, 29.1], [2.4, 0.92, 49.41], [4.02, 0.92, 48.6], [4.45, 10.49, 48.8], [5.9, 0.92, 47.94], [6.2, 10.49, 47.92], [3.15, 0.92, 47.04], [5.8, 10.49, 45.9], [2.66, 0.93, 45.16], [2.99, 10.49, 45.02], [4.46, 0.92, 44.37], [4.76, 10.5, 44.2], [1.7, 0.91, 43.52], [4.42, 10.51, 42.31], [6.25, 10.5, 41.63], [1.66, 10.49, 41.47], [3.12, 0.92, 40.78], [3.42, 10.5, 40.61], [5.25, 10.48, 39.94], [3.09, 10.51, 38.73], [4.92, 10.5, 38.05], [5.22, 0.92, 37.89], [1.78, 0.92, 37.2], [2.08, 10.5, 37.03], [3.92, 10.48, 36.36], [1.75, 10.51, 35.15], [3.58, 10.5, 34.47], [3.87, 0.92, 34.36], [5.35, 10.48, 33.64], [5.65, 0.94, 33.56], [2.57, 10.51, 32.75], [5.18, 0.95, 31.71], [2.08, 10.56, 30.68], [2.47, 0.92, 30.68], [3.94, 10.51, 29.74], [4.41, 0.96, 30.12], [6.04, 0.8, 29.43], [2.4, 8.58, 49.41], [4.02, 8.58, 48.6], [4.45, 6.66, 48.8], [5.9, 8.58, 47.94], [6.2, 6.67, 47.92], [3.15, 8.58, 47.04], [5.8, 6.67, 45.9], [2.66, 8.58, 45.16], [2.99, 6.66, 45.02], [4.46, 8.58, 44.37], [4.76, 6.67, 44.2], [1.7, 8.57, 43.52], [4.42, 6.68, 42.31], [6.25, 6.67, 41.63], [1.66, 6.67, 41.47], [3.12, 8.58, 40.78], [3.42, 6.67, 40.61], [5.25, 6.65, 39.94], [3.09, 6.68, 38.73], [4.92, 6.67, 38.05], [5.22, 8.58, 37.89], [1.78, 8.58, 37.2], [2.08, 6.67, 37.03], [3.92, 6.65, 36.36], [1.75, 6.68, 35.15], [3.58, 6.67, 34.47], [3.88, 8.58, 34.33], [5.33, 6.68, 33.62], [5.64, 8.59, 33.56], [2.55, 6.69, 32.74], [5.27, 8.62, 31.57], [2.19, 6.67, 30.7], [2.58, 8.63, 30.67], [3.96, 6.72, 29.84], [4.36, 8.64, 30.06], [6.22, 8.68, 29.14]], "largest_force_eV_per_A": 0.056}, "notes_on_the_results": {"warnings": ["Alone, the slab of BaTiSi₃O₉ has states deep in its gap, as a face that isn't fully reconstructed does. Its bare levels, the dipole and the work may therefore be far from a real surface's, and so may the line-up where the crystals hardly bond.", "The slab of TiO₂ carries a field, by which its levels are put 0.27 eV lower at the interface than in its middle. The values are less sure for that.", "The joined cell has rearranged, moving an atom of O in BaTiSi₃O₉ by 1.6 Å, and another search could end elsewhere.", "Alone, the slab of BaTiSi₃O₉ has rearranged, moving an atom of O by 2.1 Å. Its bare levels are that slab's, and the work is measured against it."]}, "run_times": ["structure search with the learned potential PET-MAD and D3 (384 atoms): 1,477 s on 16 vCPUs (AMD EPYC).", "r²SCAN+rVV10 potentials and edges of a bulk crystal in our DFT code, 2 runs (6 to 28 atoms): 7 to 8 s each on 16 vCPUs (AMD EPYC, Intel Xeon).", "HSE06 band edges of a bulk crystal in our DFT code (28 atoms): 24 s on 60 vCPUs (Intel Xeon).", "HSE06 band edges of a bulk crystal in our DFT code (6 atoms): 8 s on 16 vCPUs (AMD EPYC).", "r²SCAN+rVV10 relaxation of a slab in our DFT code, 3 runs (168 to 384 atoms): 272 to 4,068 s each on 16 vCPUs (Intel Xeon).", "r²SCAN+rVV10 single point of a slab in our DFT code, 3 runs (168 to 384 atoms): 55 to 423 s each on 16 vCPUs (AMD EPYC)."]}